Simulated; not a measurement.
{"formula": "V5S6", "space_group": "P-31c", "property": "Bader charges", "method": {"name": "r²SCAN, with Bader's analysis of the density", "program": "our DFT code", "known_error": "In our tests on over 100 crystals, our DFT code's and VASP's mean charges of an element differed by 0.01 e in the median, and by about 0.3 e at most, in perchlorates, where our DFT code's match a calculation with all the electrons."}, "notes": ["Sites are numbered by element in the order of the structure's list, and are given only where an element's atoms differ by 0.05 e or more.", "A range is over the atoms of one site, which the magnetic order or its distortion makes unlike.", "A Bader charge is not an oxidation state: in a salt it's usually smaller, and in an alloy it also counts how the atoms share the space.", "Our own script averages the atoms' charges, and gives any maximum of the density on a bond between two like atoms of a non-metal or metalloid to those atoms.", "Electrons between the atoms, as in an electride, count as an atom's unless the density has a maximum there.", "The remaining notes are on the crystal's structure and ground state.", "A non-collinear magnetic order, of which none was calculated, may be lower.", "Without a U, r²SCAN can turn an insulating sulfide or selenide with moments into a metal, as r²SCAN did GaV₄S₈ in our tests, though most such metals had no gap in HSE06 either.", "r²SCAN can give a metal moments that are too large, or that the real one lacks, and can choose the wrong order.", "r²SCAN's large moments on V made several metals' volumes over 5% too large in our tests."], "caution": "The crystal's structure or ground state is in some doubt; see the notes after the results.", "values": {"mean_charges_e": {"V": 1.41, "S": -1.17}, "charges_of_unlike_sites_e": {"V1": {"from": 1.34, "to": 1.41}, "V2": 1.4, "V3": 1.43, "V4": 1.41}, "mean_basin_volumes_Å3": {"V": 10.0, "S": 21.6}}, "structure": {"cell": {"a": 5.998, "c": 11.537}, "sites": [["V", "2a", 0, 0, 0.25], ["V", "2b", 0, 0, 0], ["V", "2c", "1/3", "2/3", 0.25], ["V", "4f", "1/3", "2/3", 0.5058], ["S", "12i", 0.0041, 0.336, 0.124]], "relaxed_in": "r²SCAN", "starting_structure": "a guess, made by putting other elements into another crystal's structure, and relaxing or resizing it with learned potentials"}, "ground_state": {"method": "r²SCAN", "program": "our DFT code", "energy_above_hull_meV_per_atom": 0, "magnetic_order": "ferrimagnetic", "kind_of_order_is_decided_in_this_method": false}, "notes_on_the_results": {"notes": ["The remaining notes are on the crystal's structure and ground state.", "The magnetic order is undecided, since the lowest states are too close to rank with confidence.", "In its magnetic order, a distortion shifts atoms by up to 0.01 Å, which is averaged out in the structure that is given."]}, "run_times": {"this_property": ["Our DFT code, r²SCAN single point with Bader charges (22 atoms, 294 k-points, spin-polarised): 65 s on 16 vCPUs (AMD EPYC)."]}}